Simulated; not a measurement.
{"material": "PtAg3", "structure_type": "space group Pm-3m", "space_group": "Pm-3m (221)", "method": "Plane-wave PAW DFT, on a perfect, fully ordered crystal. r²SCAN, PBEsol and RPBE each relaxed it at 0 K within its space group, and searched its primitive cell for a lower electronic or magnetic state. Each keeps its own lattice. The main method is r²SCAN, whose lattice and moments any further method takes, with no such search. Spin–orbit coupling is left out unless it's named. The values are thermal means at 295 K over the interpolated bands' Fermi surface, of both spins. ρλ is the resistivity times the mean free path if every state has the same path, and at equal specularity and reflection a lower one usually means that walls and grain boundaries cost less. Its mean is that of the mean conductivity. The ballistic conductance is per area of the named plane. Sheets are counted in the double-zone scheme where the space group sticks bands together. These values have no lab check of their own.", "conventional_cell_by_method": {"r²SCAN": {"a_A": 4.0523}, "PBEsol": {"a_A": 4.009}, "RPBE": {"a_A": 4.1376}}, "primitive_cell_in_r²SCAN": {"vectors_A": [[4.0523, 0.0, 0.0], [0.0, 4.0523, 0.0], [0.0, 0.0, 4.0523]], "fractional_sites": [["Pt", 0.0, 0.0, 0.0], ["Ag", 0.0, 0.5, 0.5], ["Ag", 0.5, 0.0, 0.5], ["Ag", 0.5, 0.5, 0.0]]}, "by_method": {"r²SCAN": {"rho_lambda_1e-16_ohm_m2": 10.5, "ballistic_conductance_1e15_S_m2": {"(001)": 0.701, "(110)": 0.738, "(111)": 0.721, "mean over all planes": 0.715}, "area_of_both_spins_per_A2": 29.2, "mean_speed_1e5_m_s": 10.9, "states_per_eV_and_atom": 0.311}, "PBEsol": {"rho_lambda_1e-16_ohm_m2": 9.75, "ballistic_conductance_1e15_S_m2": {"(001)": 0.736, "(110)": 0.795, "(111)": 0.779, "mean over all planes": 0.77}, "area_of_both_spins_per_A2": 31.4, "mean_speed_1e5_m_s": 9.98, "states_per_eV_and_atom": 0.365}, "RPBE": {"rho_lambda_1e-16_ohm_m2": 11.2, "ballistic_conductance_1e15_S_m2": {"(001)": 0.66, "(110)": 0.692, "(111)": 0.68, "mean over all planes": 0.671}, "area_of_both_spins_per_A2": 27.4, "mean_speed_1e5_m_s": 9.98, "states_per_eV_and_atom": 0.336}, "r²SCAN with spin–orbit coupling": {"rho_lambda_1e-16_ohm_m2": 11.2, "ballistic_conductance_1e15_S_m2": {"(001)": 0.655, "(110)": 0.694, "(111)": 0.686, "mean over all planes": 0.672}, "area_of_both_spins_per_A2": 27.4, "mean_speed_1e5_m_s": 10.2, "states_per_eV_and_atom": 0.315}, "LAK": {"rho_lambda_1e-16_ohm_m2": 10.7, "ballistic_conductance_1e15_S_m2": {"(001)": 0.692, "(110)": 0.725, "(111)": 0.709, "mean over all planes": 0.703}, "area_of_both_spins_per_A2": 28.7, "mean_speed_1e5_m_s": 11.5, "states_per_eV_and_atom": 0.286}, "TASK": {"rho_lambda_1e-16_ohm_m2": 10.7, "ballistic_conductance_1e15_S_m2": {"(001)": 0.692, "(110)": 0.723, "(111)": 0.707, "mean over all planes": 0.701}, "area_of_both_spins_per_A2": 28.6, "mean_speed_1e5_m_s": 11.9, "states_per_eV_and_atom": 0.277}, "HSE06": {"rho_lambda_1e-16_ohm_m2": 10.6, "ballistic_conductance_1e15_S_m2": {"(001)": 0.693, "(110)": 0.731, "(111)": 0.718, "mean over all planes": 0.708}, "area_of_both_spins_per_A2": 28.9, "mean_speed_1e5_m_s": 12.7, "states_per_eV_and_atom": 0.264}}, "mean_rho_lambda": {"range_across_methods_as_percent_of_their_mean": 13.0, "over_copper's_in_the_same_functional": {"r²SCAN": 1.6, "PBEsol": 1.49, "RPBE": 1.61, "r²SCAN with spin–orbit coupling": 1.69, "LAK": 1.62, "TASK": 1.63, "HSE06": 1.61}}, "sheets_in_r²SCAN_at_0_K_with_at_least_1_percent_of_the_area": [{"copies": 1, "form": "open", "percent_of_the_area": 95.0, "mean_speed_1e5_m_s": 11.0}, {"copies": 1, "form": "closed, around holes", "percent_of_the_area": 5.3, "mean_speed_1e5_m_s": 8.66}], "percent_of_the_projected_states_within_0.1_eV_of_the_Fermi_level_in_r²SCAN": {"Pt s": 6, "Pt p": 5, "Pt d": 19, "Ag s": 43, "Ag p": 9, "Ag d": 19}, "run_times": ["r²SCAN relaxation of the crystal, with a search for lower electronic states, in the DFT code (4 atoms): 51 s on 32 vCPUs (Intel Xeon).", "PBEsol relaxation of the crystal, with a search for lower electronic states, in the DFT code (4 atoms): 31 s on 32 vCPUs (AMD EPYC).", "RPBE relaxation of the crystal, with a search for lower electronic states, in the DFT code (4 atoms): 21 s on 32 vCPUs (Intel Xeon).", "r²SCAN Fermi surface, in the DFT code (4 atoms): 12 s on 16 vCPUs (Intel Xeon 6975P-C).", "PBEsol Fermi surface, in the DFT code (4 atoms): 6 s on 16 vCPUs (Intel Xeon 6975P-C).", "RPBE Fermi surface, in the DFT code (4 atoms): 5 s on 16 vCPUs (AMD EPYC).", "r²SCAN with spin–orbit coupling Fermi surface, in the DFT code (4 atoms): 46 s on 16 vCPUs (Intel Xeon).", "LAK Fermi surface, in the DFT code (4 atoms): 16 s on 16 vCPUs (Intel Xeon Platinum 8488C).", "TASK Fermi surface, in the DFT code (4 atoms): 11 s on 16 vCPUs (AMD EPYC 9755).", "HSE06 Fermi surface, in the DFT code (4 atoms): 25 s on 16 vCPUs (Intel Xeon Platinum 8259CL)."]}